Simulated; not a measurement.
{"subject": "a clean grain boundary", "material": "MoP (WC type)", "boundary": "(21-34) twin boundary", "method": "Plane-wave PAW DFT in our DFT code, at 0 K, without vibrations or spin–orbit coupling. The cell is a periodic bicrystal of 76 atoms, with two equivalent boundaries about 12 Å apart. r²SCAN relaxed its atoms (to 0.01 eV/Å, from a shaken start in place of the program's test for saddles) and its third vector, with the other two held at r²SCAN's bulk lattice. The boundary's energy is the bicrystal's excess over the perfect crystal, on the same k-points in the plane. The work of separation is the energy to part one boundary into two faces in the same repeat, so it has no plastic work and no larger reconstruction. The faces are as the cut leaves them, and may keep part of the boundary. r²SCAN relaxed the faces on a coarser mesh, and their energy is on the bicrystal's. The values in PBEsol and RPBE are single points on r²SCAN's structures, scaled evenly to each method's own bulk volume. The bicrystal's mesh has 72 k-points, a Gaussian smearing of 0.15 eV is extrapolated to none, and the smooth cutoff's middle is 450 eV in r²SCAN, 450 eV in PBEsol and 450 eV in RPBE. The search for lower electronic states was on for these energies.", "search": "Potentials only proposed the structures. 415 trials, many with annealing, varied the grains' slide and the boundary's number of atoms, in repeats of up to 2 coincidence cells, at the crystal's own composition. Most ran on the learned potential NEP89, and the learned potential PET-MAD ranked the best. The first two searches, which were independent, ended on the same energy. r²SCAN relaxed 4 candidates, and this is the lowest that ended soundly, or the simplest within 0.003 J/m² plus 0.7% of it. The cut is the weakest that the potential found among 64 flat and wavy ones, with the two weakest compared in r²SCAN.", "lab_check": "Our energies of conducting compounds' boundaries have no lab check, as we found no usable measurement.", "our_tests": "These are of samples from all our crystals. Of 62 boundaries searched again, about three times as long and from other seeds, 4 fell by 3 to 5% in energy and no other by over 1%. In 30, grains 1.7 times as thick changed the energy by 1.3% on average (at most 6.5%), and the excess volume by 0.03 Å (10% of its mean). Relaxing 13 again, with no symmetry and the program's own tolerances and test for saddles, left 12 within 0.5%, while one grain of the other transformed. On six, VASP's r²SCAN was within 3% of our DFT code's in the work of separation, and in the energy within 4%, or 0.003 J/m² for a twin of 0.02.", "doubts": ["Its work of separation is an upper bound, as a larger repeat or a further search may find a weaker cut."], "geometry": {"relation": "The upper grain is the lower one turned by 180° about the boundary's normal.", "disorientation_deg": 93, "lower_grain's_directions": {"x": "[01-1-1]"}, "r²SCAN_lattice_constants_A": [3.235, 3.235, 3.181], "in_series": ["twins by 180° about the boundary's normal"]}, "boundary_energy_J_m2": {"r²SCAN": 1.848, "PBEsol": 1.815, "RPBE": 1.632}, "work_of_separation_J_m2": {"r²SCAN": 2.82, "PBEsol": 3.26, "RPBE": 2.3}, "agreement": "The methods agree on the sign of the boundary's energy, and span 12% of r²SCAN's value. The methods agree on the sign of the work of separation, and span 34% of r²SCAN's value.", "r²SCAN_plain_faces": {"about": "r²SCAN relaxed the perfect crystal's slab, 14 Å thick or more and in its smallest repeat, at the flat cut on this plane that the potential found weakest. Where the grains' planes differ, it's the mean of their two slabs. The work to those faces is the work of that cleaving less the boundary's energy.", "work_of_cleaving_the_perfect_crystal_J_m2": 4.82, "work_of_separation_to_those_faces_J_m2": 2.97}, "r²SCAN_form": {"about": "A bond joins unlike atoms within 3.07 Å, so any between like atoms go uncounted. An atom is disturbed if its nearest shells, of twelve or more atoms, lie, as a root mean square, over a tenth of the shortest bond from their places in either grain. A hole's radius is the distance from its middle to the nearest nucleus. Counts are for one boundary.", "excess_volume_A3_per_A2": 0.31, "repeat_in_coincidence_cells": 1, "repeat's_area_A2": 45.3, "the_boundary's_plane_is": "no mirror or glide plane", "disturbed_atoms_per_nm2": 35.3, "net_bonds_missing_per_nm2": 11.0, "bonds_cut_in_separation_per_nm2": 22.1, "shortest_distances_A": {"bicrystal": {"Mo–Mo": 2.9, "Mo–P": 2.32, "P–P": 2.25}, "bulk": {"Mo–Mo": 3.18, "Mo–P": 2.45, "P–P": 3.18}}, "roomiest_hole's_radius_A": {"bicrystal": 2.18, "bulk": 2.03}}, "r²SCAN_sites": {"about": "The 12 most disturbed of the boundary's unlike sites, and then the bulk's.", "columns": ["element", "height_over_the_boundary_A", "in_each_repeat", "bonds", "shortest_bond_A", "mean_bond_A", "voronoi_volume_A3", "bader_charge_e"], "rows": [["P", -0.56, 1, 4, 2.32, 2.38, 14.8, -0.53], ["Mo", -0.65, 1, 5, 2.35, 2.42, 15.3, 0.72], ["Mo", 0.56, 1, 5, 2.34, 2.44, 14.9, 0.72], ["P", -0.71, 1, 6, 2.43, 2.57, 16.1, -0.79], ["Mo", -1.11, 1, 5, 2.42, 2.51, 16.6, 0.75], ["P", 0.51, 1, 6, 2.42, 2.57, 16.1, -0.85], ["Mo", 1.27, 1, 5, 2.35, 2.43, 15.6, 0.76], ["P", 1.38, 1, 5, 2.41, 2.46, 14.7, -0.66], ["Mo", -1.8, 1, 6, 2.38, 2.49, 14.8, 0.79], ["P", -1.36, 1, 6, 2.39, 2.5, 15.0, -0.91], ["P", 1.86, 1, 5, 2.39, 2.45, 15.8, -0.73], ["Mo", 1.65, 1, 6, 2.45, 2.51, 15.2, 0.81], ["Mo", "bulk", null, 6, 2.45, 2.45, 14.4, 0.81], ["P", "bulk", null, 6, 2.45, 2.45, 14.4, -0.81]]}, "r²SCAN_other_forms": [{"repeat_in_coincidence_cells": 1, "boundary_energy_J_m2": 1.904, "excess_volume_A3_per_A2": 0.34}, {"repeat_in_coincidence_cells": 2, "boundary_energy_J_m2": 1.927, "excess_volume_A3_per_A2": 0.32}], "r²SCAN_structure": {"about": "The relaxed bicrystal, in Cartesian Å. One boundary lies at z = 12.39, and the other at about 0.", "cell": [[6.444, 0.0, 0.0], [-1.571, 7.037, 0.0], [0.0, 0.0, 24.782]], "atoms": ["P 4.02 2.15 0.51", "Mo 5.62 0.34 0.56", "Mo 1.65 2.19 1.27", "P -0.03 4.19 1.38", "Mo 3.99 4.40 1.65", "P 2.36 6.24 1.86", "Mo 0.01 6.41 2.31", "P -0.03 1.18 2.60", "Mo 4.01 1.39 3.01", "P 2.45 3.26 3.20", "Mo 0.00 3.39 3.67", "P 4.87 5.26 3.82", "Mo 2.46 5.47 4.25", "P 2.42 0.27 4.47", "Mo 0.02 0.43 4.92", "P 4.84 2.28 5.11", "Mo 2.43 2.49 5.54", "P 0.84 4.34 5.74", "Mo 4.87 4.52 6.17", "P 3.27 6.34 6.39", "Mo 0.87 6.54 6.80", "P 0.84 1.36 7.05", "Mo 4.85 1.53 7.44", "P 3.27 3.40 7.64", "Mo 0.86 3.61 8.06", "P -0.75 5.46 8.29", "Mo 3.30 5.60 8.73", "P 3.26 0.36 8.95", "Mo 0.88 0.61 9.37", "P 5.70 2.49 9.51", "Mo 3.22 2.59 9.95", "P 1.72 4.47 10.19", "Mo -0.65 4.73 10.59", "P 4.12 6.50 11.03", "Mo 1.72 6.71 11.28", "P 1.65 1.68 11.68", "Mo 5.66 1.75 11.74", "P 4.08 3.64 11.84", "P 0.85 4.88 12.90", "Mo -0.75 6.70 12.95", "Mo 3.22 4.85 13.66", "P 4.90 2.85 13.78", "Mo 0.88 2.64 14.04", "P 2.52 0.80 14.25", "Mo 4.86 0.63 14.70", "P 4.90 5.86 14.99", "Mo 0.87 5.64 15.40", "P 2.43 3.77 15.59", "Mo 4.87 3.65 16.06", "P 0.01 1.78 16.21", "Mo 2.41 1.57 16.64", "P 2.45 6.77 16.86", "Mo 4.86 6.61 17.31", "P 0.04 4.75 17.50", "Mo 2.45 4.54 17.93", "P 4.03 2.69 18.13", "Mo 0.00 2.52 18.56", "P 1.60 0.69 18.78", "Mo 4.00 0.50 19.19", "P 4.03 5.68 19.44", "Mo 0.02 5.51 19.83", "P 1.61 3.64 20.03", "Mo 4.01 3.42 20.45", "P 5.63 1.58 20.68", "Mo 1.57 1.44 21.12", "P 1.62 6.68 21.35", "Mo 4.00 6.43 21.76", "P -0.83 4.55 21.90", "Mo 1.65 4.45 22.34", "P 3.15 2.57 22.58", "Mo 5.52 2.31 22.98", "P 0.75 0.54 23.42", "Mo 3.15 0.32 23.68", "P 3.22 5.35 24.07", "Mo -0.79 5.29 24.13", "P 0.79 3.40 24.23"]}, "notes_on_the_results": {"doubts": ["In r²SCAN and RPBE the cleaved cell is spin-polarised."]}, "run_times": ["search for the boundary's low forms, on the learned potential NEP89 (in LAMMPS) and the learned potential PET-MAD, 2 runs: 321 to 432 s each on 16 vCPUs (AMD EPYC, Intel Xeon).", "r²SCAN relaxation of the bulk, in our DFT code (2 atoms): 25 s on 16 vCPUs (AMD EPYC).", "r²SCAN relaxation of one form of the boundary, with single points of it and of the perfect crystal, in our DFT code, 3 runs (76 atoms): 201 to 618 s each on 16 vCPUs (AMD EPYC 9R45, Intel Xeon).", "r²SCAN relaxation of one form of the boundary, with single points of it and of the perfect crystal, in our DFT code (152 atoms): 681 s on 32 vCPUs (AMD EPYC 9755).", "r²SCAN single points of the bicrystal and the perfect crystal, in our DFT code (76 atoms): 1,072 s on 16 vCPUs (Intel Xeon).", "search for the weakest cut, on the learned potential PET-MAD (76 atoms): 75 s on 16 vCPUs (AMD EPYC).", "r²SCAN relaxation and single point of the cleaved cell, in our DFT code, 2 runs (76 atoms): 3,309 to 6,408 s each on 16 vCPUs (AMD EPYC, Intel Xeon).", "PBEsol relaxation of the bulk, in our DFT code (2 atoms): 21 s on 16 vCPUs (AMD EPYC).", "PBEsol single points of the bicrystal and the perfect crystal, in our DFT code (76 atoms): 21 s on one H100.", "PBEsol single point of the cleaved cell, in our DFT code (76 atoms): 34 s on one H100.", "RPBE relaxation of the bulk, in our DFT code (2 atoms): 25 s on 16 vCPUs (AMD EPYC).", "RPBE single points of the bicrystal and the perfect crystal, in our DFT code (76 atoms): 25 s on one H100.", "RPBE single point of the cleaved cell, in our DFT code (76 atoms): 20 s on one H100.", "r²SCAN single points of the bicrystal and the perfect crystal, in our DFT code, 2 runs (76 to 152 atoms): 46 to 61 s each on one H100.", "search for the perfect crystal's weakest flat cut, on the learned potential PET-MAD (46 atoms): 27 s on 8 vCPUs (AMD EPYC).", "r²SCAN relaxation and single point of the cleaved cell, in our DFT code (46 atoms): 102 s on one H100."]}